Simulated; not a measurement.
{"material": "P4/mmm MnPt(101) on R-3 CaSnO₃(0001)", "family": "metals on semiconductors and insulators", "design": {"substrate": "CaSnO3 R-3", "film": "MnPt", "fit": 1}, "method": "One abrupt interface between two stoichiometric slabs in vacuum, at 0 K, with the film strained to the substrate. Indices are on the axes of each space group's standard setting. Each crystal was relaxed beforehand in r²SCAN+rVV10 in VASP. The learned potential PET-MAD ranked its faces and endings, and with D3 chose the arrangement, and but for magnetic metals and some other magnets set the film's thinning and inner displacements and each slab's far face, which DFT holds as they are. r²SCAN+rVV10 in our DFT code (PAW, 480 eV, dipole correction) relaxed up to 6 Å on each side of the interface, and the same atoms of each slab alone, for up to three pairs of endings. The values are those of the pair with the highest work of separation less the cost of its two cuts, which is the potential's less what the bare slabs gain in DFT. Band edges are those of the unstrained bulk crystals in HSE06, plus any spin–orbit shift from r²SCAN in VASP, lined up by the atoms' potentials in each slab's middle, and followed to the interface along any field there.", "check_against_measurements": {"summary": "The barriers were compared with published measurements on 249 pairs, whatever face was measured and with a pair's two barriers related by its measured gap, and were 0.45 eV off for electrons and 0.53 for holes (root mean square), with the largest misses on wide gaps. Their differences between two substrates under one metal beat predicting none, though for electrons only narrowly without the gaps of over 5 eV, but those between two metals on one substrate didn't: they were 0.44 eV off against 0.38, though 70% of those measured at 0.2 eV or more had the right sign. The works were compared with those of 62 pairs, mostly from liquid drops on ceramics or glass and then raised by 28% (the median by which the solid metals' calculated surface energies exceed their liquids' measured surface tensions), and were 0.76 J/m² too high on average, most of all on nitrides, SiC and diamond, and their differences were worse than predicting none (1.04 against 0.54 J/m²). The dipole is unchecked. Where two metals' barriers were calculated to differ by 0.65 eV or more, the measured difference was typically a third of that, so a ranking of metals is the calculation's, and may not hold in real contacts. The 25 electron barriers that were calculated at 0.6 eV or less, with 1.5 eV or more for holes, were 0.5 eV too low on average. About a fifth of the library was added after this comparison: most of its magnets, ordered alloys and semimetals, every crystal of over 24 atoms, and those with Pr, Nd or a noble gas. Eleven electron barriers with those metals, seven of them Cr's, were then 0.77 eV off, or 0.43 without Cr on BN, which was 2.2 eV too low. Three more were stopped unfinished.", "properties": {"electron barrier": {"bar": "missed, with an error in a change of substrate of 0.63 eV, against a bar of 0.40 and 1.31 for predicting no change", "least_change_taken_as_resolved": "0.65 eV"}, "hole barrier": {"bar": "missed, with an error in a change of substrate of 0.80 eV, against a bar of 0.40 and 1.71 for predicting no change", "least_change_taken_as_resolved": "0.8 eV"}}, "failed": {"a barrier's change between two metals on one substrate": "an error of 0.44 eV, against a bar of 0.40 and 0.38 for predicting no change", "work of separation": "an error in a change of 1.04 J/m², against a bar of 0.45 and 0.54 for predicting no change"}}, "known_limit": "Against measurements of liquid metals on crystals with a gap, this method's works of separation did worse than predicting no change. They are those of ideal, clean faces, and can be many times the measured ones, above all on diamond, SiC and nitrides. Our DFT code often warns that a k-mesh, which is shifted off Γ, lacks the crystal's symmetry. For 107 bulk crystals with that warning, the HSE06 gaps were within 0.1 eV of VASP's. Its effect on the slabs is untested.", "warnings": ["r²SCAN often makes a magnetic metal's moments too large, as it may MnPt's.", "Nothing tests how far the two crystals would react in time, or whether this interface could be grown. Other faces, endings or oxygen contents can give very different values."], "caution": "Some of these results are doubtful; see the notes after them.", "substrate": {"formula": "CaSnO3", "space_group": "R-3", "lattice_lengths_A": [5.504, 5.504, 15.254], "face": "(0001)", "cells_in_the_ending": 1, "outer_planes_before_relaxing": "Ca, O₃ at 0.9 Å, Sn at 1.9 Å, Sn at 2.3 Å", "on_the_relaxed_bare_face": "each element's outermost atom lies at a depth of 0.0 Å for Ca, 0.6 Å for O and 1.6 Å for Sn", "hse06_gap_eV": 4.8, "r2scan_rvv10_gap_without_spin_orbit_coupling_eV": 3.74, "spin_orbit_coupling_included": true, "bare_ionisation_energy_eV": 5.34, "bare_electron_affinity_eV": 0.54}, "film": {"formula": "MnPt", "space_group": "P4/mmm", "lattice_lengths_A": [2.826, 2.826, 3.649], "face": "(101)", "cells_in_the_ending": 1, "outer_planes_before_relaxing": "Mn₂Pt₂, Mn₂Pt₂ at 2.2 Å", "on_the_relaxed_bare_face": "each element's outermost atom lies at a depth of 0.0 Å for Mn and 0.1 Å for Pt", "note": "The lattice lengths are the unstrained crystal's, and the bare levels the strained film's.", "bare_work_function_eV": 5.01}, "fit": "1 cell of MnPt(101) on 1 of CaSnO₃(0001), with [11-1] along [1-210], in 26.2 Å² and 64 atoms; the film is strained by +3.3% and −2.6% in the plane and −0.4% along its normal", "values": {"electron_barrier_eV": 0.22, "hole_barrier_eV": 4.58, "work_of_separation_J_per_m2": 0.9, "shortest_distance_across_A": 2.38, "interface_dipole_eV": 4.25}, "standard_errors": {"electron_barrier_eV": 0.2, "hole_barrier_eV": 0.2, "interface_dipole_eV": 0.2}, "definitions": {"electron_barrier_eV": "The substrate's conduction edge less the Fermi level.", "hole_barrier_eV": "The Fermi level less the substrate's valence edge.", "work_of_separation_J_per_m2": "The energy to part the interface into two relaxed slabs, with the film still strained.", "shortest_distance_across_A": "The shortest distance between an atom of the substrate and one of the film.", "interface_dipole_eV": "How far joining raises the film's levels against the substrate's, from where a common vacuum level puts them.", "standard_errors": "Rough allowances for tied endings, a field in a slab, charge in r²SCAN's bands or a semimetal's gap on the k-mesh. They aren't statistical, and leave out the method's own error."}, "search": ["the learned potential PET-MAD, with D3's dispersion, relaxed 32 placings, and has a work of separation of 1.10 J/m² for this one", "CaSnO₃ ends, before relaxing and in one cell of its face, in Ca, O₃ at 0.9 Å, Sn at 1.9 Å, Sn at 2.3 Å", "MnPt ends, before relaxing and in one cell of its face, in Mn₂Pt₂, Mn₂Pt₂ at 2.2 Å", "MnPt's (101) is (111) on the fcc-like axes that are often used for it", "the potential has no spin, and was given V in place of Mn", "in the search, magnetic MnPt kept its bulk's structure throughout"], "other_endings": [], "bonding": "shortest distance across 2.38 Å (Mn–O, the film's atom first); contacts within 1.17 times their covalent radii and 0.7 Å of both atoms' shortest: Mn–O 7.6 per nm² at 2.38–2.39 Å, Pt–Ca 3.8 per nm² at 2.66 Å", "magnetism": ["bulk MnPt is antiferromagnetic, with 4.0 µB on Mn, which came lowest from 6 collinear starts in VASP's r²SCAN before it was relaxed, by 72 meV for each magnetic atom; longer and non-collinear orders weren't tried, and the real crystal's may differ", "in our DFT code's spheres, which differ from VASP's, its magnetic atoms nearest the interface have 4.0 µB on Mn, against 4.2 µB on Mn at the bare face; inside the slab they have 4.0 µB on Mn", "MnPt's cells are counted as magnetic ones, and its slab's moments needn't cancel", "with spins started as in the bulk, the joined cell has 0.0 µB, and its parts 0.0"], "moments_of_the_structures_atoms_bohr_magnetons": [0.0, -0.0, -0.0, -0.0, 0.0, 0.0, 0.0, 0.0, 0.0, 0.0, 0.0, 0.0, 0.0, 0.0, 0.0, 0.0, 0.0, 0.0, 0.0, 0.0, 0.0, -0.0, -0.0, 0.0, 0.0, 0.0, -0.0, 0.0, 0.0, -0.0, -0.0, -0.0, 0.0, -0.0, -0.0, 0.0, -0.0, 0.01, -0.01, 0.0, 4.17, -0.0, -4.16, -0.0, 4.03, -0.0, -4.03, 0.0, 4.0, -0.0, -4.0, -0.0, 4.02, 0.0, -4.02, 0.0, 3.93, -0.0, -3.92, -0.0, 4.02, 0.0, -4.03, 0.01], "structure": {"cell_A": [[5.504, 0.0, 0.0], [-2.752, 4.766, 0.0], [0.0, 0.0, 46.08]], "symbols": "Ca O O O Sn Sn O O O Ca Ca O O O Sn Sn O O O Ca Ca O O O Sn Sn O O O Ca Ca O O O Sn Sn O O O Ca Mn Pt Mn Pt Mn Pt Mn Pt Mn Pt Mn Pt Mn Pt Mn Pt Mn Pt Mn Pt Mn Pt Mn Pt", "substrate_atoms": 40, "positions_from_the_learned_potential_A": [[-2.75, 4.77, 7.09], [1.07, 1.77, 7.75], [3.43, 0.04, 7.75], [3.75, 2.96, 7.76], [0.0, 3.18, 8.78], [2.75, 1.59, 8.99], [1.66, 3.0, 10.06], [-0.67, 4.7, 10.06], [-0.98, 1.83, 10.06], [-2.75, 4.76, 11.01], [-0.0, 3.18, 11.89], [3.88, 0.17, 12.83], [3.42, 3.27, 12.83], [0.96, 1.32, 12.83], [2.75, 1.59, 13.8], [0.0, 0.0, 14.18], [4.38, 1.42, 15.15], [2.09, 3.08, 15.15], [1.79, 0.26, 15.15], [-0.0, 3.18, 16.09], [2.75, 1.59, 16.97], [-1.63, 3.35, 17.91], [0.67, 1.68, 17.91], [0.96, 4.5, 17.91], [2.75, 4.77, 18.88], [0.0, 3.18, 19.27], [-1.12, 4.6, 20.24], [-0.67, 1.5, 20.24], [1.79, 3.44, 20.24], [2.76, 1.58, 21.15], [-0.0, 0.01, 21.96], [1.0, 1.62, 23.21], [3.51, 0.15, 23.1], [3.72, 3.06, 23.12], [0.02, 3.25, 24.17], [2.79, 1.66, 24.38], [1.68, 3.04, 25.28], [2.35, 0.02, 25.53], [-1.1, 2.09, 25.54], [0.09, 0.17, 25.3], [-0.91, 1.93, 38.99], [1.84, 1.93, 38.99], [0.46, 4.31, 38.99], [-2.29, 4.31, 38.99], [2.01, 3.42, 36.77], [-0.74, 3.42, 36.77], [0.63, 1.04, 36.77], [3.38, 1.04, 36.77], [2.18, 0.14, 34.54], [4.93, 0.14, 34.54], [3.56, 2.53, 34.54], [0.8, 2.53, 34.54], [-0.4, 1.63, 32.32], [2.35, 1.63, 32.32], [0.98, 4.02, 32.32], [-1.78, 4.02, 32.32], [2.52, 3.12, 30.09], [-0.23, 3.12, 30.09], [1.15, 0.74, 30.09], [3.9, 0.74, 30.09], [-0.06, 4.61, 27.87], [2.69, 4.61, 27.87], [4.07, 2.23, 27.87], [1.32, 2.23, 27.87]], "relaxed_positions_A": [[-2.75, 4.77, 7.09], [1.07, 1.77, 7.75], [3.43, 0.04, 7.75], [3.75, 2.96, 7.76], [0.0, 3.18, 8.78], [2.75, 1.59, 8.99], [1.66, 3.0, 10.06], [-0.67, 4.7, 10.06], [-0.98, 1.83, 10.06], [-2.75, 4.76, 11.01], [0.0, 3.18, 11.89], [3.88, 0.17, 12.83], [3.42, 3.27, 12.83], [0.96, 1.32, 12.83], [2.75, 1.59, 13.8], [0.0, 0.0, 14.18], [4.38, 1.42, 15.15], [2.09, 3.08, 15.15], [1.79, 0.26, 15.15], [0.0, 3.18, 16.09], [2.75, 1.59, 16.97], [-1.63, 3.35, 17.91], [0.67, 1.68, 17.91], [0.96, 4.5, 17.91], [2.75, 4.77, 18.88], [0.0, 3.18, 19.27], [-1.12, 4.6, 20.24], [-0.67, 1.5, 20.24], [1.79, 3.44, 20.24], [2.76, 1.58, 21.2], [0.0, 0.0, 22.01], [1.05, 1.67, 23.08], [3.48, 0.13, 23.05], [3.76, 3.0, 23.04], [0.04, 3.22, 24.12], [2.78, 1.65, 24.34], [1.68, 3.02, 25.28], [2.31, 0.02, 25.45], [-1.07, 2.03, 25.45], [0.08, 0.1, 25.59], [-0.92, 1.98, 39.18], [1.83, 1.98, 39.18], [0.45, 4.36, 39.18], [-2.3, 4.36, 39.18], [2.0, 3.47, 36.95], [-0.75, 3.47, 36.95], [0.62, 1.09, 36.95], [3.37, 1.09, 36.95], [2.17, 0.19, 34.73], [4.92, 0.19, 34.73], [3.55, 2.58, 34.73], [0.79, 2.58, 34.73], [-0.47, 1.72, 32.47], [2.29, 1.71, 32.53], [0.9, 4.1, 32.47], [-1.84, 4.1, 32.51], [2.4, 3.19, 30.33], [-0.38, 3.26, 30.2], [1.05, 0.88, 30.31], [3.76, 0.86, 30.24], [-0.09, 4.68, 27.8], [2.7, 4.63, 28.24], [4.1, 2.25, 27.81], [1.35, 2.27, 28.14]], "largest_force_eV_per_A": 0.277}, "notes_on_the_results": {"warnings": ["The Fermi level has reached r²SCAN's own conduction band, whose carriers hold it back, so the barriers are less sure. The edges are read just behind the relaxed atoms.", "Relaxation hadn't settled in the joined cell (0.28 eV/Å)."]}, "run_times": ["structure search with the learned potential PET-MAD and D3 (64 atoms): 103 s on 16 vCPUs (AMD EPYC).", "r²SCAN+rVV10 potentials and edges of a bulk crystal in our DFT code (10 atoms): 6 s on 16 vCPUs (AMD EPYC).", "HSE06 band edges of a bulk crystal in our DFT code (10 atoms): 25 s on 16 vCPUs (Intel Xeon).", "r²SCAN+rVV10 relaxation of a slab in our DFT code, 3 runs (64 atoms): 3,895 to 4,261 s each on 16 vCPUs (Intel Xeon).", "r²SCAN+rVV10 single point of a slab in our DFT code (64 atoms): 1,157 s on 60 vCPUs (Intel Xeon).", "r²SCAN+rVV10 relaxation of a slab in our DFT code, 2 runs (24 to 40 atoms): 31 to 97 s each on 16 vCPUs (AMD EPYC, Intel Xeon).", "r²SCAN+rVV10 single point of a slab in our DFT code, 2 runs (24 to 40 atoms): 110 to 120 s each on 16 vCPUs (Intel Xeon)."]}